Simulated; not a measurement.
{"formula": "Sr3SbP", "space_group": "Pnma", "property": "effective masses", "method": {"name": "r²SCAN+rVV10 without spin–orbit coupling or phonons, as the bare bands' conductivity masses, averaged over each edge's carriers at 300 K", "program": "The DFT code and BoltzTraP2 26.3.1", "known_error": "In our tests against HSE06 with spin–orbit coupling, r²SCAN's mean masses were 8% off for the electrons of 12 semiconductors and 13% off for the holes of nine, which were mostly too light."}, "notes": ["A carrier's mass is the harmonic mean over directions.", "The distance to the next band is the least at one k-point, among the states within 0.1 eV of the edge.", "Spin–orbit coupling on its heavy atoms can change the masses markedly.", "The remaining notes are on the crystal's structure and ground state.", "The gap in r²SCAN+rVV10 is typically 20 to 30% too narrow, by our tests."], "caution": "The crystal's structure or ground state is in some doubt; see the notes after the results.", "values": {"electron_mass_mₑ": 0.27, "electron_masses_by_direction_mₑ": {"along a": 0.23, "along c": 0.25, "along b": 0.38}, "electron_density_of_states_mass_mₑ": 0.26, "effective_density_of_conduction_states_at_300_K_per_cm3": 3.3e+18, "conduction_bottom_at": "Γ", "distance_to_the_next_conduction_band_eV": 0.15, "hole_mass_mₑ": 1.3, "hole_masses_by_direction_mₑ": {"along b": 0.78, "along a": 1.5, "along c": 2.5}, "hole_density_of_states_mass_mₑ": 1.3, "effective_density_of_valence_states_at_300_K_per_cm3": 3.7e+19, "valence_top_at": "Γ", "distance_to_the_next_valence_band_eV": 0.01}, "structure": {"cell": {"a": 8.293, "b": 11.159, "c": 7.808}, "sites": [["Sr", "4c", 0.0502, 0.25, 0.117], ["Sr", "8d", 0.1942, 0.0588, 0.6906], ["Sb", "4c", 0.428, 0.25, 0.9783], ["P", "4a", 0, 0, 0]], "relaxed_in": "r²SCAN+rVV10", "starting_structure": "a guess, made by putting other elements into another crystal's structure, and relaxing or resizing it with learned potentials"}, "ground_state": {"method": "r²SCAN+rVV10", "program": "dft", "energy_above_hull_meV_per_atom": 0, "magnetic_order": "none"}, "notes_on_the_results": {"notes": ["The remaining notes are on the crystal's structure and ground state.", "Learned potentials relaxed some other structures of this formula and put them higher, and DFT didn't calculate them, so one may still be lower."]}, "run_times": {"this_property": ["r²SCAN+rVV10 single point with band energies, 6 runs (20 atoms, 18 k-points): from 13 s (bands at 20 k-points) to 61 s (bands at 320 k-points) on 16 vCPUs (AMD EPYC), summing to 4.1 min.", "BoltzTraP2, band interpolation and Boltzmann transport (20 atoms, 12 bands, 441 irreducible k-points): 7 s on 4 vCPUs (Intel Xeon).", "Together these used 66 vCPU-minutes."]}}